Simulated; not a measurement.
{"series": "Interstitials diffusing along the Σ5 (310)[001] symmetric tilt boundary of CuAl2 (θ phase)", "what_changes": "the moving element", "about": "These values are gathered from the members' own records, and the series may have further members that aren't given here. A pair of members is compared in the methods that have both. The methods disagree on it if two put it in opposite orders, each by more than any stated margin, and it's otherwise too close to tell if one is within that margin. Signs are counted likewise. A percentage is null where the mean size is within the margin. Agreement between methods doesn't show that they're right.", "quantities": [{"quantity": "migration barrier in the easiest direction, in eV", "methods_and_checks": ["r²SCAN forms and saddles in the DFT code, from a learned potential's search, with the other methods as single points on those structures, scaled to their own lattices. They're at 0 K, with one defect in a small periodic cell. Each migration barrier counts from the lowest state in its own cell, so a boundary that binds the mover can have a higher one than the crystal and still carry more. A migration barrier leaves out the cost of forming the defect. Antisites weren't sought beside a guest, while one of the host's own defects stands for any small group that was found with that atom less or more. Too few measurements could be compared to pass or fail our migration barriers in conducting compounds. The mean error of r²SCAN was 1.56 eV for 3 loosely measured activation energies of guests in films of TiN (205% of their size, with all of ours too high). Such measurements disagree widely, and a film may have open gaps between its grains."], "members": [{"member": "H as an interstitial", "note": "For H as an interstitial, at the boundary: in PBEsol, the point that the search took for its top along [001] lies under its lowest form or another point of that route, so no barrier is given, nor any value that this route might decide.", "r²SCAN": 0.09, "RPBE": 0.12}, {"member": "B as an interstitial", "note": "For B as an interstitial, at the boundary: its lowest form also has Al of the clean cell over 0.7 Å from any site, as when the guest pushes an atom aside or takes its place. Its routes don't pass that form, so its barriers assume equilibrium between the forms, and leaving it may take more.", "r²SCAN": 0.61, "PBEsol": 0.62, "RPBE": 0.54}, {"member": "C as an interstitial", "note": "For C as an interstitial, at the boundary: its lowest form also has Al of the clean cell over 0.7 Å from any site, as when the guest pushes an atom aside or takes its place.", "r²SCAN": 0.62, "PBEsol": 0.5, "RPBE": 0.53}, {"member": "N as an interstitial", "r²SCAN": 1.33, "PBEsol": 1.14, "RPBE": 1.13}, {"member": "O as an interstitial", "r²SCAN": 0.99, "PBEsol": 0.91, "RPBE": 0.75}, {"member": "F as an interstitial", "r²SCAN": 0.25, "PBEsol": 0.24, "RPBE": 0.27}, {"member": "the Al interstitial", "note": "In the perfect crystal its lowest form is Al on Cu and what that has displaced, which in r²SCAN is 0.69 eV under the lowest listed one with no antisite. For the Al interstitial, at the boundary: its highest hop along [001] moves 4 atoms at once, by 7.8 Å in all, in a cell only 9.6 Å wide, so its barrier may depend on that width.", "r²SCAN": 1.11, "PBEsol": 1.04, "RPBE": 0.87}, {"member": "the Cu interstitial", "r²SCAN": 1.19, "PBEsol": 1.13, "RPBE": 1.0}], "agreement": {"margin": 0.05, "all methods": {"on_each_member's_sign": {"agree": 8, "disagree": 0}, "on_each_pair's_order": {"agree": 26, "disagree": 0, "too_close_to_tell": 2}}, "RPBE against r²SCAN": {"on_each_member's_sign": {"agree": 8, "disagree": 0}, "on_each_pair's_order": {"agree": 27, "disagree": 0, "too_close_to_tell": 1}, "mean_difference": -0.123, "mean_absolute_difference_as_percent_of_the_mean_size": 17.4, "mean_absolute_difference_in_changes_between_members_as_percent_of_their_mean_size": 24.1}, "PBEsol against r²SCAN": {"on_each_member's_sign": {"agree": 7, "disagree": 0}, "on_each_pair's_order": {"agree": 19, "disagree": 0, "too_close_to_tell": 2}, "mean_difference": -0.0743, "mean_absolute_difference_as_percent_of_the_mean_size": 8.9, "mean_absolute_difference_in_changes_between_members_as_percent_of_their_mean_size": 17.2}}}, {"quantity": "segregation energy of the lowest state, in eV (negative where it's bound)", "methods_and_checks": ["r²SCAN forms and saddles in the DFT code, from a learned potential's search, with the other methods as single points on those structures, scaled to their own lattices. They're at 0 K, with one defect in a small periodic cell. Each migration barrier counts from the lowest state in its own cell, so a boundary that binds the mover can have a higher one than the crystal and still carry more. A migration barrier leaves out the cost of forming the defect. Antisites weren't sought beside a guest, while one of the host's own defects stands for any small group that was found with that atom less or more. Too few measurements could be compared to pass or fail our migration barriers in conducting compounds. The mean error of r²SCAN was 1.56 eV for 3 loosely measured activation energies of guests in films of TiN (205% of their size, with all of ours too high). Such measurements disagree widely, and a film may have open gaps between its grains."], "members": [{"member": "H as an interstitial", "note": "For H as an interstitial, at the boundary: in PBEsol, the point that the search took for its top along [001] lies under its lowest form or another point of that route, so no barrier is given, nor any value that this route might decide.", "r²SCAN": 0.02, "PBEsol": 0.0, "RPBE": 0.02}, {"member": "B as an interstitial", "note": "For B as an interstitial, at the boundary: its lowest form also has Al of the clean cell over 0.7 Å from any site, as when the guest pushes an atom aside or takes its place. Its routes don't pass that form, so its barriers assume equilibrium between the forms, and leaving it may take more.", "r²SCAN": -0.32, "PBEsol": -0.35, "RPBE": -0.27}, {"member": "C as an interstitial", "note": "For C as an interstitial, at the boundary: its lowest form also has Al of the clean cell over 0.7 Å from any site, as when the guest pushes an atom aside or takes its place. ", "r²SCAN": -0.29, "PBEsol": -0.28, "RPBE": -0.23}, {"member": "N as an interstitial", "r²SCAN": -0.16, "PBEsol": -0.15, "RPBE": -0.14}, {"member": "O as an interstitial", "r²SCAN": -0.18, "PBEsol": -0.17, "RPBE": -0.16}, {"member": "F as an interstitial", "r²SCAN": -0.1, "PBEsol": -0.1, "RPBE": -0.09}, {"member": "the Al interstitial", "note": "In the perfect crystal its lowest form is Al on Cu and what that has displaced, which in r²SCAN is 0.69 eV under the lowest listed one with no antisite. For the Al interstitial, at the boundary: its highest hop along [001] moves 4 atoms at once, by 7.8 Å in all, in a cell only 9.6 Å wide, so its barrier may depend on that width. For the Al interstitial, in the perfect crystal: its lowest form has an atom on another element's site, and might come apart.", "r²SCAN": -1.05, "PBEsol": -0.98, "RPBE": -0.87}, {"member": "the Cu interstitial", "r²SCAN": -1.09, "PBEsol": -1.01, "RPBE": -0.91}], "agreement": {"margin": 0.05, "all methods": {"on_each_member's_sign": {"agree": 7, "disagree": 0, "too_close_to_tell": 1}, "on_each_pair's_order": {"agree": 24, "disagree": 0, "too_close_to_tell": 4}}, "PBEsol against r²SCAN": {"on_each_member's_sign": {"agree": 7, "disagree": 0, "too_close_to_tell": 1}, "on_each_pair's_order": {"agree": 24, "disagree": 0, "too_close_to_tell": 4}, "mean_difference": 0.0163, "mean_absolute_difference_as_percent_of_the_mean_size": 7.2, "mean_absolute_difference_in_changes_between_members_as_percent_of_their_mean_size": 9.5}, "RPBE against r²SCAN": {"on_each_member's_sign": {"agree": 7, "disagree": 0, "too_close_to_tell": 1}, "on_each_pair's_order": {"agree": 24, "disagree": 0, "too_close_to_tell": 4}, "mean_difference": 0.065, "mean_absolute_difference_as_percent_of_the_mean_size": 16.2, "mean_absolute_difference_in_changes_between_members_as_percent_of_their_mean_size": 17.2}}}, {"quantity": "migration barrier in the easiest direction less the perfect crystal's, in eV", "methods_and_checks": ["r²SCAN forms and saddles in the DFT code, from a learned potential's search, with the other methods as single points on those structures, scaled to their own lattices. They're at 0 K, with one defect in a small periodic cell. Each migration barrier counts from the lowest state in its own cell, so a boundary that binds the mover can have a higher one than the crystal and still carry more. A migration barrier leaves out the cost of forming the defect. Antisites weren't sought beside a guest, while one of the host's own defects stands for any small group that was found with that atom less or more. Too few measurements could be compared to pass or fail our migration barriers in conducting compounds. The mean error of r²SCAN was 1.56 eV for 3 loosely measured activation energies of guests in films of TiN (205% of their size, with all of ours too high). Such measurements disagree widely, and a film may have open gaps between its grains."], "members": [{"member": "H as an interstitial", "note": "For H as an interstitial, at the boundary: in PBEsol, the point that the search took for its top along [001] lies under its lowest form or another point of that route, so no barrier is given, nor any value that this route might decide.", "r²SCAN": -0.01, "RPBE": 0.0}, {"member": "B as an interstitial", "note": "For B as an interstitial, at the boundary: its lowest form also has Al of the clean cell over 0.7 Å from any site, as when the guest pushes an atom aside or takes its place. Its routes don't pass that form, so its barriers assume equilibrium between the forms, and leaving it may take more.", "r²SCAN": 0.33, "PBEsol": 0.35, "RPBE": 0.28}, {"member": "C as an interstitial", "note": "For C as an interstitial, at the boundary: its lowest form also has Al of the clean cell over 0.7 Å from any site, as when the guest pushes an atom aside or takes its place. ", "r²SCAN": -0.23, "PBEsol": -0.22, "RPBE": -0.24}, {"member": "N as an interstitial", "r²SCAN": -0.44, "PBEsol": -0.41, "RPBE": -0.37}, {"member": "O as an interstitial", "r²SCAN": -0.37, "PBEsol": -0.28, "RPBE": -0.32}, {"member": "F as an interstitial", "r²SCAN": -0.01, "PBEsol": 0.0, "RPBE": -0.01}, {"member": "the Al interstitial", "note": "In the perfect crystal its lowest form is Al on Cu and what that has displaced, which in r²SCAN is 0.69 eV under the lowest listed one with no antisite. For the Al interstitial, at the boundary: its highest hop along [001] moves 4 atoms at once, by 7.8 Å in all, in a cell only 9.6 Å wide, so its barrier may depend on that width. For the Al interstitial, in the perfect crystal: its lowest form has an atom on another element's site, and might come apart.", "r²SCAN": 0.22, "PBEsol": 0.16, "RPBE": 0.15}, {"member": "the Cu interstitial", "r²SCAN": 0.44, "PBEsol": 0.44, "RPBE": 0.4}], "agreement": {"margin": 0.05, "all methods": {"on_each_member's_sign": {"agree": 6, "disagree": 0, "too_close_to_tell": 2}, "on_each_pair's_order": {"agree": 26, "disagree": 0, "too_close_to_tell": 2}}, "RPBE against r²SCAN": {"on_each_member's_sign": {"agree": 6, "disagree": 0, "too_close_to_tell": 2}, "on_each_pair's_order": {"agree": 26, "disagree": 0, "too_close_to_tell": 2}, "mean_difference": -0.005, "mean_absolute_difference_as_percent_of_the_mean_size": 14.6, "mean_absolute_difference_in_changes_between_members_as_percent_of_their_mean_size": 14.9}, "PBEsol against r²SCAN": {"on_each_member's_sign": {"agree": 6, "disagree": 0, "too_close_to_tell": 1}, "on_each_pair's_order": {"agree": 21, "disagree": 0}, "mean_difference": 0.0143, "mean_absolute_difference_as_percent_of_the_mean_size": 10.8, "mean_absolute_difference_in_changes_between_members_as_percent_of_their_mean_size": 11.6}}}, {"quantity": "activation energy of that mover's dilute flux in the easiest direction less the perfect crystal's, in eV (with the segregation energy counted)", "methods_and_checks": ["r²SCAN forms and saddles in the DFT code, from a learned potential's search, with the other methods as single points on those structures, scaled to their own lattices. They're at 0 K, with one defect in a small periodic cell. Each migration barrier counts from the lowest state in its own cell, so a boundary that binds the mover can have a higher one than the crystal and still carry more. A migration barrier leaves out the cost of forming the defect. Antisites weren't sought beside a guest, while one of the host's own defects stands for any small group that was found with that atom less or more. Too few measurements could be compared to pass or fail our migration barriers in conducting compounds. The mean error of r²SCAN was 1.56 eV for 3 loosely measured activation energies of guests in films of TiN (205% of their size, with all of ours too high). Such measurements disagree widely, and a film may have open gaps between its grains."], "members": [{"member": "H as an interstitial", "note": "For H as an interstitial, at the boundary: in PBEsol, the point that the search took for its top along [001] lies under its lowest form or another point of that route, so no barrier is given, nor any value that this route might decide.", "r²SCAN": 0.01, "RPBE": 0.02}, {"member": "B as an interstitial", "note": "For B as an interstitial, at the boundary: its lowest form also has Al of the clean cell over 0.7 Å from any site, as when the guest pushes an atom aside or takes its place. Its routes don't pass that form, so its barriers assume equilibrium between the forms, and leaving it may take more.", "r²SCAN": 0.01, "PBEsol": 0.0, "RPBE": 0.02}, {"member": "C as an interstitial", "note": "For C as an interstitial, at the boundary: its lowest form also has Al of the clean cell over 0.7 Å from any site, as when the guest pushes an atom aside or takes its place. ", "r²SCAN": -0.52, "PBEsol": -0.49, "RPBE": -0.47}, {"member": "N as an interstitial", "r²SCAN": -0.6, "PBEsol": -0.56, "RPBE": -0.51}, {"member": "O as an interstitial", "r²SCAN": -0.55, "PBEsol": -0.45, "RPBE": -0.49}, {"member": "F as an interstitial", "r²SCAN": -0.11, "PBEsol": -0.1, "RPBE": -0.1}, {"member": "the Al interstitial", "note": "In the perfect crystal its lowest form is Al on Cu and what that has displaced, which in r²SCAN is 0.69 eV under the lowest listed one with no antisite. For the Al interstitial, at the boundary: its highest hop along [001] moves 4 atoms at once, by 7.8 Å in all, in a cell only 9.6 Å wide, so its barrier may depend on that width. For the Al interstitial, in the perfect crystal: its lowest form has an atom on another element's site, and might come apart.", "r²SCAN": -0.84, "PBEsol": -0.82, "RPBE": -0.72}, {"member": "the Cu interstitial", "r²SCAN": -0.64, "PBEsol": -0.57, "RPBE": -0.52}], "agreement": {"margin": 0.05, "all methods": {"on_each_member's_sign": {"agree": 6, "disagree": 0, "too_close_to_tell": 2}, "on_each_pair's_order": {"agree": 21, "disagree": 0, "too_close_to_tell": 7}}, "RPBE against r²SCAN": {"on_each_member's_sign": {"agree": 6, "disagree": 0, "too_close_to_tell": 2}, "on_each_pair's_order": {"agree": 21, "disagree": 0, "too_close_to_tell": 7}, "mean_difference": 0.0588, "mean_absolute_difference_as_percent_of_the_mean_size": 14.3, "mean_absolute_difference_in_changes_between_members_as_percent_of_their_mean_size": 14.7}, "PBEsol against r²SCAN": {"on_each_member's_sign": {"agree": 6, "disagree": 0, "too_close_to_tell": 1}, "on_each_pair's_order": {"agree": 18, "disagree": 0, "too_close_to_tell": 3}, "mean_difference": 0.0371, "mean_absolute_difference_as_percent_of_the_mean_size": 8.6, "mean_absolute_difference_in_changes_between_members_as_percent_of_their_mean_size": 12.7}}}]}